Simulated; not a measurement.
{"material": "amorphous Sb₂₄S₇₆", "family": "chalcogenide glasses", "design": {"Ge": 0, "As": 0, "Sb": 24, "Si": 0, "Ga": 0, "chalcogens": {"S": 100}}, "nominal_atomic_percent": {"Sb": 24, "S": 76.0}, "method": "One small cell of this glass. Two learned potentials were used, both NEPs fitted to r²SCAN-D3. The second is the first, fitted further with 1,739 structures of Sb with S, Se or Te. The second quenched this cell from the melt, at the density of its own larger glasses. The first's quench, which is also among the runs, only gave the glass's own record its density. r²SCAN-D3 in the DFT code relaxed the atoms without spin, with the volume held, and HSE06 was run on the result. A gap lies between a cell's highest filled and lowest empty levels at Γ. The gap without tail states leaves about four orbitals per hundred atoms out of each band. The formation energy is from the elements' crystals, with no correction. The quench is many orders of magnitude faster than any real melt's, and the glass has no hydrogen or pores, so a deposited film may be denser or lighter. This composition may crystallise or unmix when it is really melted. The potentials' structures are approximate, which can leave the gaps a little too narrow, and the second's haven't been compared with measurements. No glass with Sb and without Ge was compared with measurements.", "check_against_measurements": "None of these values has been checked against measurements.", "atoms_in_the_cell": {"S": 63, "Sb": 20}, "shows_crystalline_order": false, "formation_energy_ev_per_atom": -0.07, "r2scan_gap_ev": null, "r2scan_gap_without_tail_states_ev": 1.865, "hse06_gap_ev": null, "hse06_gap_without_tail_states_ev": 2.373, "relaxation": {"converged": true, "largest_force_left_ev_per_angstrom": 0.052}, "structure_from_the_learned_potential": {"cubic_cell_side_angstrom": 13.249, "positions_angstrom": {"S": [[6.109, 2.561, 9.689], [12.784, 4.184, 3.422], [7.243, 7.826, 9.561], [2.2, 3.524, 7.03], [0.227, 7.846, 10.297], [1.976, 4.521, 12.178], [11.507, 4.151, 12.529], [8.169, 6.599, 2.427], [3.824, 11.254, 0.525], [9.123, 7.648, 6.885], [8.315, 1.399, 3.689], [7.714, 1.808, 12.76], [1.507, 10.622, 7.978], [9.449, 8.156, 2.804], [0.546, 2.584, 6.176], [5.339, 6.334, 6.939], [0.784, 5.685, 2.656], [6.484, 1.155, 2.718], [5.834, 3.068, 2.541], [6.341, 11.36, 4.841], [10.447, 9.604, 10.147], [5.71, 8.081, 12.914], [7.169, 9.753, 5.81], [3.952, 7.118, 4.048], [9.623, 7.242, 12.41], [2.716, 12.328, 5.46], [8.03, 13.04, 7.129], [10.801, 0.546, 8.415], [12.037, 5.653, 7.748], [5.183, 10.577, 10.652], [12.697, 0.772, 9.091], [3.832, 9.026, 4.664], [0.789, 2.739, 4.178], [5.118, 0.828, 9.93], [9.629, 11.608, 3.748], [5.192, 3.009, 5.747], [6.229, 12.88, 6.178], [9.519, 0.067, 2.688], [9.251, 4.914, 2.078], [3.845, 7.337, 9.814], [5.385, 11.026, 8.685], [13.102, 12.73, 3.347], [12.942, 2.617, 9.84], [5.663, 6.406, 4.932], [4.31, 3.315, 3.892], [3.292, 12.343, 2.178], [8.819, 4.668, 9.365], [8.292, 12.382, 10.668], [10.961, 10.177, 0.389], [4.878, 4.138, 10.104], [1.82, 7.094, 6.945], [1.102, 8.941, 0.324], [1.222, 12.33, 6.863], [11.101, 0.353, 12.269], [9.577, 4.14, 5.777], [13.246, 7.427, 3.216], [0.649, 1.628, 0.719], [0.334, 11.393, 11.209], [7.451, 11.164, 0.615], [3.984, 1.907, 13.119], [3.771, 2.221, 6.954], [12.298, 9.758, 5.143], [11.031, 10.61, 8.508]], "Sb": [[1.778, 2.063, 11.844], [13.196, 11.132, 0.354], [5.675, 9.764, 1.461], [10.78, 6.279, 5.683], [7.322, 9.342, 11.525], [3.913, 8.349, 7.434], [7.844, 10.718, 8.063], [11.268, 7.843, 1.078], [9.63, 7.15, 9.273], [11.631, 12.114, 5.217], [1.862, 9.451, 11.271], [6.348, 13.067, 12.074], [9.152, 4.86, 12.813], [4.394, 4.241, 12.568], [1.752, 6.152, 9.261], [10.582, 3.644, 7.993], [1.68, 11.024, 3.622], [12.799, 9.074, 7.492], [11.474, 2.116, 0.675], [9.342, 1.361, 10.883]]}}, "structure_relaxed_by_dft": {"cubic_cell_side_angstrom": 13.249, "positions_angstrom": {"S": [[5.678, 2.3, 9.796], [12.74, 4.587, 3.602], [7.281, 7.727, 9.863], [1.428, 3.186, 7.197], [0.309, 8.003, 9.981], [1.495, 4.885, 11.704], [10.627, 3.967, 12.124], [8.449, 6.936, 2.399], [4.083, 11.305, 0.8], [9.218, 7.71, 6.862], [8.361, 1.262, 4.093], [7.591, 1.952, 12.611], [1.066, 10.781, 8.18], [10.335, 7.399, 3.015], [13.234, 2.289, 6.042], [5.266, 6.712, 6.995], [1.203, 5.571, 2.802], [6.67, 1.118, 2.816], [5.788, 2.957, 2.952], [6.187, 11.635, 4.804], [10.868, 10.254, 10.425], [6.101, 8.276, 0.04], [6.541, 9.919, 5.931], [4.512, 6.406, 3.954], [9.667, 7.254, 12.498], [2.872, 12.079, 5.668], [7.687, 13.071, 7.176], [11.013, 13.083, 8.443], [11.886, 5.217, 7.876], [5.486, 10.612, 11.003], [12.714, 0.503, 9.454], [3.976, 8.413, 4.074], [0.174, 2.704, 4.026], [4.582, 0.805, 10.438], [9.917, 11.559, 3.426], [4.419, 3.35, 5.956], [5.881, 13.075, 6.215], [9.818, 0.343, 3.031], [8.381, 4.977, 1.838], [3.753, 6.99, 9.953], [5.235, 10.928, 9.005], [0.145, 12.789, 3.252], [12.314, 2.398, 9.825], [6.155, 6.39, 5.144], [4.022, 2.811, 3.943], [3.548, 12.604, 2.294], [8.474, 4.604, 8.899], [8.19, 12.551, 10.526], [11.812, 9.584, 0.475], [4.788, 4.151, 9.907], [1.664, 7.326, 6.646], [2.096, 8.253, 13.009], [1.231, 12.332, 6.858], [10.915, 0.385, 12.606], [9.712, 4.482, 5.243], [0.488, 7.472, 2.927], [0.32, 2.48, 0.865], [1.023, 11.361, 11.629], [7.654, 11.696, 0.698], [3.669, 2.799, 0.024], [3.207, 2.137, 7.026], [12.802, 9.797, 4.903], [10.748, 11.0, 8.638]], "Sb": [[1.59, 2.387, 12.035], [0.938, 10.291, 0.514], [6.116, 10.099, 1.689], [11.069, 6.441, 5.791], [7.96, 9.045, 11.822], [3.925, 8.748, 6.55], [7.545, 10.784, 8.141], [11.994, 7.254, 1.068], [9.52, 6.845, 9.154], [11.816, 12.036, 4.984], [2.354, 9.293, 10.797], [6.404, 12.893, 12.102], [8.466, 5.124, 12.577], [3.924, 5.014, 12.147], [1.673, 6.108, 9.109], [10.177, 3.507, 7.48], [1.907, 11.122, 3.531], [13.026, 8.83, 7.238], [11.13, 2.375, 0.748], [9.395, 1.476, 11.01]]}}, "notes_on_the_results": {"why_null": "Values of r2scan_gap_ev and hse06_gap_ev that aren't known to be sound are left out."}, "run_times": ["the first learned potential's quench at 0.5 K/ps in LAMMPS, 4 melts to a run, 4 runs (400 atoms): 8,024 to 8,040 s each on 4 vCPUs (AMD EPYC).", "the second learned potential's quench at 0.5 K/ps in LAMMPS, 16 melts to a run: 7,956 s on 16 vCPUs (AMD EPYC).", "the second learned potential's quench of small cells in LAMMPS, 6 cells to a run: 121 s on 8 vCPUs (AMD EPYC).", "r²SCAN-D3 relaxation of the atoms in the DFT code, 6 cells to a run: 632 s on 16 vCPUs (Intel Xeon).", "HSE06 single point, 6 cells to a run: 184 s on 16 vCPUs (Intel Xeon).", "r²SCAN-D3 single point, 6 cells to a run: 61 s on 16 vCPUs (Intel Xeon)."]}